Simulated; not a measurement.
{"property": "segregation of a dopant, solute or vacancy to a planar fault", "host": "SiC", "host_structure": "4H", "fault": "quadruple Shockley stacking fault (4,4) on (0 0 0 1)", "guest": "O on a site of Si, neutral", "series": ["Guests on sites of Si at the quadruple Shockley stacking fault (4,4) on (0 0 0 1) in 4H-SiC"], "definition": "A segregation energy is that of the cell with the guest at a site, less that with it at the reference, 14.2 Å from the fault's middle. A negative one means that the fault binds the guest. The fault's numbers are Zhdanov's, counted towards the Si face. The record is for this charge alone, which needn't be the stable one. The perfect crystal has two unlike sites, and the reference is the lower, which is hexagonal. Far from the fault the cubic one lies 0.016 eV higher in r²SCAN, and that much of such a site's energy isn't the fault's doing.", "method": "r²SCAN, with plane waves and PAW, in a fixed periodic cell of 288 sites, in which the faults lie 30 Å apart and the guest 10.7 Å from its images. The learned potential PET-MAD, which knows no charge, relaxed 24 starts, with the guest or its neighbours pushed off each site. r²SCAN relaxed every atom, from each ideal site and from a form off it, and from six pushes of the guest or a neighbour, shaken and without symmetry. The plane waves faded out smoothly about a cutoff of 540 eV, with Gaussian smearing of 0.01 eV, and energies are taken to zero width. The k-mesh was 2×2×1, shifted off Γ. The DFT code's search for lower electronic states ran on each final structure, and included magnetic ones. HSE06 and PBEsol repeated the main sites as single points on r²SCAN's structures, at 510 and 510 eV. The structures were scaled by 1.000 for PBEsol, which brings the pure host to that functional's own volume. There is no spin–orbit coupling, and no vibration or temperature. Neighbours are listed out to 2.30 Å, or to 1.22 times the nearest one's distance if that is more.", "known_errors": "No segregation energy has been checked against a measurement. Wider or longer cells moved ten guests' energies by 0.003 eV (3%) on average, and at most by 0.019. A search with about three times the starts, and harder shakes, changed one of 32 cases drawn at random by over 0.01 eV: an interstitial H, by 0.08. None of those guests had a lone pair.", "doubts": ["Some of these results are doubtful; see the notes after them."], "segregation_energy_on_the_site_nearest_the_fault's_middle_eV": {"r2SCAN": -0.019, "HSE06": -0.018, "PBEsol": -0.022}, "agreement": "The methods agree on the sign. They span 0.004, or 20% of their mean size.", "sites": [{"height_ang": -0.95, "segregation_energy_eV": {"r2SCAN": -0.019, "HSE06": -0.018, "PBEsol": -0.022}, "r2SCAN": {"without_the_guest": {"stacking": "hexagonal", "neighbours_ang": "3 C at 1.886, 1 C at 1.894", "bader_charge_e": 2.89}, "neighbours_ang": "1 C at 1.548, 1 C at 1.556", "move_off_the_site_ang": 0.46, "bader_charge_e": -0.85, "moment_muB": 0.0, "gap_on_a_mesh_that_misses_the_band_edges_eV": 1.67}}, {"height_ang": 1.57, "segregation_energy_eV": {"r2SCAN": -0.008, "HSE06": -0.007, "PBEsol": -0.02}, "r2SCAN": {"without_the_guest": {"stacking": "cubic", "neighbours_ang": "4 C at 1.885", "bader_charge_e": 2.9}, "neighbours_ang": "2 C at 1.550", "move_off_the_site_ang": 0.45, "bader_charge_e": -0.85, "moment_muB": 0.0, "gap_on_a_mesh_that_misses_the_band_edges_eV": 1.64}}, {"height_ang": -3.47, "segregation_energy_eV": {"r2SCAN": 0.006}, "r2SCAN": {"without_the_guest": {"stacking": "cubic", "neighbours_ang": "4 C at 1.885", "bader_charge_e": 2.89}, "neighbours_ang": "2 C at 1.557", "move_off_the_site_ang": 0.46, "bader_charge_e": -0.84, "moment_muB": 0.0, "gap_on_a_mesh_that_misses_the_band_edges_eV": 1.57}}, {"height_ang": 4.09, "segregation_energy_eV": {"r2SCAN": 0.004}, "r2SCAN": {"without_the_guest": {"stacking": "cubic", "neighbours_ang": "3 C at 1.884, 1 C at 1.889", "bader_charge_e": 2.89}, "neighbours_ang": "2 C at 1.551", "move_off_the_site_ang": 0.47, "bader_charge_e": -0.85, "moment_muB": 0.0, "gap_on_a_mesh_that_misses_the_band_edges_eV": 1.66}}, {"height_ang": -13.54, "segregation_energy_eV": {"r2SCAN": 0.016}, "r2SCAN": {"without_the_guest": {"stacking": "cubic", "neighbours_ang": "4 C at 1.885", "bader_charge_e": 2.9}, "neighbours_ang": "2 C at 1.549", "move_off_the_site_ang": 0.45, "bader_charge_e": -0.85, "moment_muB": 0.0, "gap_on_a_mesh_that_misses_the_band_edges_eV": 1.66}}, {"height_ang": 14.16, "role": "the reference", "stands_at_eV": 0.0, "r2SCAN": {"without_the_guest": {"stacking": "hexagonal", "neighbours_ang": "3 C at 1.886, 1 C at 1.894", "bader_charge_e": 2.89}, "neighbours_ang": "1 C at 1.549, 1 C at 1.556", "move_off_the_site_ang": 0.46, "bader_charge_e": -0.85, "moment_muB": 0.0, "gap_on_a_mesh_that_misses_the_band_edges_eV": 1.68}}], "relaxation_volume_at_the_reference_from_the_cell's_pressure_r2SCAN_ang3": 1.1, "clean_fault_r2SCAN": {"energy_mJ_per_m2": -3.6, "expansion_along_the_normal_ang": -0.014, "volume_for_each_site_ang3": 10.33}, "perfect_crystal_r2SCAN": {"space_group": "P6_3mc (186)", "unstrained_cell_to_which_the_indices_refer": {"a_ang": 3.078, "b_ang": 3.078, "c_ang": 10.076, "alpha": 90.0, "beta": 90.0, "gamma": 120.0}, "bulk_modulus_at_fixed_shape_and_sites_GPa": 227, "unstrained_gap_eV": 2.61}, "structures_r2SCAN": {"about": "The atoms are those nearest the guest, in Å from it, with z along the fault's normal.", "cell_ang": [[9.233, -5.331, 0.0], [0.0, 10.661, 0.0], [0.0, 0.0, 30.215]], "at_a_height_of_-0.95_ang": ["O 0.000 0.000 0.000", "C 1.184 -0.683 -0.727", "C -0.191 0.110 1.540", "C -2.084 -0.817 -0.985", "C -0.334 2.213 -0.985", "Si 1.294 -0.747 2.282", "Si 2.769 0.206 -0.223", "Si 1.206 -2.501 -0.223", "Si -1.818 -0.729 2.183", "Si -0.277 1.939 2.183", "Si 1.141 -0.659 -2.705", "Si 1.226 2.872 -0.273", "Si -1.874 -2.498 -0.273", "C 2.799 0.182 1.657", "C 1.243 -2.515 1.657", "Si -3.424 0.201 -0.270", "Si -1.886 2.865 -0.270", "Si -1.897 -0.690 -2.804", "Si -0.351 1.988 -2.804"], "at_the_reference": ["O 0.000 0.000 0.000", "C 1.184 -0.683 -0.727", "C -0.191 0.110 1.541", "C -2.083 -0.817 -0.983", "C -0.334 2.213 -0.983", "Si 1.294 -0.747 2.282", "Si 2.770 0.206 -0.222", "Si 1.206 -2.501 -0.222", "Si -1.817 -0.729 2.184", "Si -0.277 1.939 2.184", "Si 1.142 -0.659 -2.704", "Si 1.227 2.873 -0.272", "Si -1.874 -2.498 -0.272", "C 2.800 0.182 1.658", "C 1.243 -2.515 1.658", "Si -3.423 0.201 -0.269", "Si -1.885 2.865 -0.269", "Si -1.897 -0.690 -2.803", "Si -0.350 1.989 -2.803"]}, "notes_on_the_results": {"doubts": ["Though O has no moment, these aren't closed shells, as two carbon atoms beside it carry opposite moments of about 0.5 μB."]}, "run_times": ["r²SCAN relaxation of the perfect crystal, in the DFT code (8 atoms): 12 s on 8 vCPUs (AMD EPYC).", "r²SCAN relaxation of a fault, with single points of it and of the perfect crystal, in the DFT code (24 atoms): 23 s on 16 vCPUs (AMD EPYC).", "a search of a guest's sites and forms on the learned potential PET-MAD (288 atoms): 127 s on 16 vCPUs (Intel Xeon).", "r²SCAN runs of the wide cell without a guest, in the DFT code, 2 runs (288 atoms): 32 to 52 s each on 16 vCPUs (AMD EPYC).", "r²SCAN relaxation and single point of a guest at one site, in the DFT code, 48 runs (288 atoms): 899 to 3,653 s each on 16 vCPUs (AMD EPYC, AMD EPYC 9755, Intel Xeon, Intel Xeon 6975P-C).", "HSE06 single points on r²SCAN's structures, in the DFT code (288 atoms): 59 s on one H100.", "PBEsol search for the perfect crystal's volume, in the DFT code (8 atoms): 4 s on 8 vCPUs (AMD EPYC).", "PBEsol single points on r²SCAN's structures, in the DFT code, 3 runs (288 atoms): 294 to 431 s each on 16 vCPUs (AMD EPYC 9755, Intel Xeon 6975P-C)."]}